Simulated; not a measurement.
{"formula": "GaAlP2", "space_group": "R3m", "property": "lattice thermal conductivity", "of": {"temperature_K": 300}, "method": {"name": "the phonons' Boltzmann equation with three-phonon, four-phonon and isotope scattering, and wave-like tunnelling between branches, on forces from r²SCAN", "program": "The DFT code, phono3py 4.13 and FourPhonon 1.3, with our own scripts for the force constants", "known_error": "In our test of r²SCAN near 300 K on 44 crystals that are bonded in three dimensions, it lay typically 13% above single crystals' measured values and 50% above polycrystals', and one in ten was off by a factor of 2."}, "notes": ["Ga and Al are ordered here on sites with like surroundings, over which a real sample may mix them at random. The conductivity is the ordered model's. Scattering by disorder is left out, so the disordered alloy's may be several times lower, above all where it mixes unlike masses.", "The conductivity is a mean over directions, for the perfect lattice as it is at 0 K, whether or not that survives to this temperature.", "The force constants were fitted to the forces in 150 randomly displaced supercells, with Born charges found by perturbation theory with r²SCAN.", "The strongest bonds set the cubic forces' share, which says little of a loosely held atom.", "The carriers' medians are weighted by the heat that each mode carries, and that of the free path needn't be the product of the other two. These medians follow whichever modes still carry the heat, so more scattering can raise them.", "Branches are counted from the lowest at each wavevector.", "The phonons' mesh has 3,249 wavevectors, and a listed mode's share of the heat is that of all its equivalent wavevectors together. The modes nearest Γ also stand for the longer waves that the mesh misses, so their shares, and those of the lowest frequencies, depend on the mesh.", "The grains' walls are taken to scatter every phonon.", "Wavevectors q are in the reciprocal axes of the conventional cell.", "The remaining notes are on the crystal's structure and ground state.", "The gap in r²SCAN is typically 20 to 30% too narrow, by our tests."], "structure": {"cell": {"a": 3.866, "c": 18.936}, "sites": [["Ga", "3a", 0, 0, 0], ["Al", "3a", 0, 0, 0.4997], ["P", "3a", 0, 0, 0.125], ["P", "3a", 0, 0, 0.6249]], "relaxed_in": "r²SCAN", "starting_structure": "a guess, made by putting other elements into another crystal's structure, and relaxing or resizing it with learned potentials"}, "values": {"conductivity_W_per_m_K": 55, "conductivity_by_axis_W_per_m_K": {"a": 60, "b": 60, "c": 46}, "isotopically_pure_conductivity_W_per_m_K": 56, "conductivity_in_100_nm_grains_W_per_m_K": 18, "lattice_thermal_diffusivity_mm2_per_s": 32, "isochoric_heat_capacity_MJ_per_m3_K": 1.72, "heat_carriers": {"median_free_path_nm": 380, "median_speed_km_per_s": 3.6, "median_lifetime_ps": 97, "percent_of_heat_capacity_that_carries_half_the_heat": 1.2}, "frequency_below_which_heat_is_carried_cm-1": {"50%": 68, "90%": 163}, "percent_of_heat_by_frequency_cm-1": {"0 to 20": 5, "20 to 40": 19, "40 to 60": 19, "60 to 80": 17, "80 to 100": 11, "100 to 120": 6, "120 to 140": 5, "140 to 160": 7, "160 to 180": 5, "180 to 200": 3, "over 200": 3}, "percent_of_heat_by_branch": {"1": 35, "2": 26, "3": 19, "4": 9, "5": 9, "6": 1, "7 to 12": 1}, "modes_that_carry_the_most_heat": [{"branch": 1, "at": "q = (1/19, 0, 0)", "equivalent_wavevectors": 6, "frequency_cm-1": 20, "speed_km_per_s": 3.9, "lifetime_ps": 1200, "percent_of_heat": 5.2}, {"branch": 2, "at": "q = (1/19, 0, 0)", "equivalent_wavevectors": 6, "frequency_cm-1": 22, "speed_km_per_s": 4.1, "lifetime_ps": 840, "percent_of_heat": 4.1}, {"branch": 3, "at": "q = (1/19, 0, 0)", "equivalent_wavevectors": 6, "frequency_cm-1": 38, "speed_km_per_s": 7.2, "lifetime_ps": 220, "percent_of_heat": 3.3}, {"branch": 1, "at": "q = (0, 1/19, 1/3)", "equivalent_wavevectors": 6, "frequency_cm-1": 27, "speed_km_per_s": 3.3, "lifetime_ps": 810, "percent_of_heat": 2.5}, {"branch": 3, "at": "q = (1/19, 0, 1/3)", "equivalent_wavevectors": 6, "frequency_cm-1": 52, "speed_km_per_s": 6.5, "lifetime_ps": 170, "percent_of_heat": 2.0}, {"branch": 1, "at": "q = (0, 0, 1/3)", "equivalent_wavevectors": 2, "frequency_cm-1": 22, "speed_km_per_s": 3.6, "lifetime_ps": 1200, "percent_of_heat": 1.9}, {"branch": 2, "at": "q = (0, 0, 1/3)", "equivalent_wavevectors": 2, "frequency_cm-1": 22, "speed_km_per_s": 3.6, "lifetime_ps": 1200, "percent_of_heat": 1.9}, {"branch": 3, "at": "q = (0, 1/19, 1/3)", "equivalent_wavevectors": 6, "frequency_cm-1": 55, "speed_km_per_s": 6.6, "lifetime_ps": 120, "percent_of_heat": 1.5}], "heat_capacity_weighted_anharmonic_linewidth_percent_of_frequency": 0.49, "cubic_forces_at_classical_thermal_displacements_percent_of_harmonic": 16, "four_phonon_percent_of_heat_carrying_phonons_scattering": 6, "tunnelling_percent_of_conductivity": 0}, "ground_state": {"method": "r²SCAN", "program": "dft", "energy_above_hull_meV_per_atom": 3, "magnetic_order": "none"}, "notes_on_the_results": {"notes": ["The conductivity would be 7% higher without four-phonon scattering, and 3% lower in the relaxation-time approximation.", "Our own correction for the longest sound waves, which phono3py's mesh samples poorly, gives 11% of the conductivity.", "A separate calculation of its harmonic spectrum, by frozen waves, found no imaginary mode at its own wavevectors."]}, "run_times": {"this_property": ["Drawing of randomly displaced supercells: 1 s on 4 vCPUs (Intel Xeon).", "r²SCAN single point, 18 runs: from 6 s (28 atoms, 18 k-points) to 11 s (32 atoms, 24 k-points) on 16 vCPUs (AMD EPYC), summing to 2.5 min.", "r²SCAN single point, 136 runs: from 7 s (16 atoms, 3×3×3 k-mesh) to 24 s (32 atoms, 12 k-points) on 4 vCPUs, summing to 28 min.", "r²SCAN DFPT permittivity and Born charges with their ground state (4 atoms, 196 k-points, 196-point k-mesh for the density and further k-points of its own for the field's response): 19 s on 4 vCPUs (AMD EPYC).", "phono3py and FourPhonon, phonon Boltzmann transport with three-phonon scattering and randomly sampled four-phonon processes, after a fit of force constants to given forces (4 atoms, 3,249 three-phonon q-points): 2.9 min on 16 vCPUs (AMD EPYC).", "Together these used 3.3 vCPU-hours."]}}